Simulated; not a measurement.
{"material": "P-6m2 MoP(10-11) on Pnma GdGaO₃(100)", "family": "metals on semiconductors and insulators", "design": {"substrate": "GdGaO3", "film": "MoP", "fit": 1}, "method": "One abrupt interface between two stoichiometric slabs in vacuum, at 0 K, with the film strained to the substrate. Indices are on the axes of each space group's standard setting. Each crystal was relaxed beforehand in r²SCAN+rVV10 in VASP. The learned potential PET-MAD ranked its faces and endings, and with D3 chose the arrangement, and but for magnetic metals and some other magnets set the film's thinning and inner displacements and each slab's far face, which DFT holds as they are. r²SCAN+rVV10 in our DFT code (PAW, 480 eV, dipole correction) relaxed up to 6 Å on each side of the interface, and the same atoms of each slab alone, for up to three pairs of endings. The values are those of the pair with the highest work of separation less the cost of its two cuts, which is the potential's less what the bare slabs gain in DFT. Band edges are those of the unstrained bulk crystals in HSE06, plus any spin–orbit shift from r²SCAN in VASP, lined up by the atoms' potentials in each slab's middle, and followed to the interface along any field there.", "check_against_measurements": {"summary": "The barriers were compared with published measurements on 249 pairs, whatever face was measured and with a pair's two barriers related by its measured gap, and were 0.45 eV off for electrons and 0.53 for holes (root mean square), with the largest misses on wide gaps. Their differences between two substrates under one metal beat predicting none, though for electrons only narrowly without the gaps of over 5 eV, but those between two metals on one substrate didn't: they were 0.44 eV off against 0.38, though 70% of those measured at 0.2 eV or more had the right sign. The works were compared with those of 62 pairs, mostly from liquid drops on ceramics or glass and then raised by 28% (the median by which the solid metals' calculated surface energies exceed their liquids' measured surface tensions), and were 0.76 J/m² too high on average, most of all on nitrides, SiC and diamond, and their differences were worse than predicting none (1.04 against 0.54 J/m²). The dipole is unchecked. Where two metals' barriers were calculated to differ by 0.65 eV or more, the measured difference was typically a third of that, so a ranking of metals is the calculation's, and may not hold in real contacts. The 25 electron barriers that were calculated at 0.6 eV or less, with 1.5 eV or more for holes, were 0.5 eV too low on average. About a fifth of the library was added after this comparison: most of its magnets, ordered alloys and semimetals, every crystal of over 24 atoms, and those with Pr, Nd or a noble gas. Eleven electron barriers with those metals, seven of them Cr's, were then 0.77 eV off, or 0.43 without Cr on BN, which was 2.2 eV too low. Three more were stopped unfinished.", "properties": {"electron barrier": {"bar": "missed, with an error in a change of substrate of 0.63 eV, against a bar of 0.40 and 1.31 for predicting no change", "least_change_taken_as_resolved": "0.65 eV"}, "hole barrier": {"bar": "missed, with an error in a change of substrate of 0.80 eV, against a bar of 0.40 and 1.71 for predicting no change", "least_change_taken_as_resolved": "0.8 eV"}}, "failed": {"a barrier's change between two metals on one substrate": "an error of 0.44 eV, against a bar of 0.40 and 0.38 for predicting no change", "work of separation": "an error in a change of 1.04 J/m², against a bar of 0.45 and 0.54 for predicting no change"}}, "known_limit": "Against measurements of liquid metals on crystals with a gap, this method's works of separation did worse than predicting no change. They are those of ideal, clean faces, and can be many times the measured ones, above all on diamond, SiC and nitrides. Where our DFT code holds a lanthanide's 4f shell in the core, it uses pslibrary's PAW files with an added f projector. That projector was set by agreement with VASP, so a repeat in VASP isn't wholly independent.", "warnings": ["The 4f electrons of Gd are held in the core, as for a trivalent atom, by pslibrary's PAW files with an added f projector that was set by agreement with VASP.", "Nothing tests how far the two crystals would react in time, or whether this interface could be grown. Other faces, endings or oxygen contents can give very different values."], "caution": "Some of these results are doubtful; see the notes after them.", "substrate": {"formula": "GdGaO3", "space_group": "Pnma", "lattice_lengths_A": [5.528, 7.578, 5.285], "face": "(100)", "cells_in_the_ending": 1, "outer_planes_before_relaxing": "O₂, GdO at 0.8 Å, Ga₂O at 1.2 Å, Gd at 1.5 Å", "on_the_relaxed_bare_face": "each element's outermost atom lies at a depth of 0.0 Å for O, 0.6 Å for Gd and 1.0 Å for Ga", "hse06_gap_eV": 5.82, "r2scan_rvv10_gap_without_spin_orbit_coupling_eV": 4.77, "spin_orbit_coupling_included": true, "bare_ionisation_energy_eV": 7.8, "bare_electron_affinity_eV": 1.98}, "film": {"formula": "MoP", "space_group": "P-6m2", "lattice_lengths_A": [3.229, 3.229, 3.18], "face": "(10-11)", "cells_in_the_ending": 1, "outer_planes_before_relaxing": "Mo, P at 0.4 Å, Mo at 2.1 Å, P at 2.5 Å", "on_the_relaxed_bare_face": "each element's outermost atom lies at a depth of 0.0 Å for P and 0.1 Å for Mo", "note": "The lattice lengths are the unstrained crystal's, and the bare levels the strained film's.", "bare_work_function_eV": 4.7}, "fit": "6 cells of MoP(10-11) on 2 of GdGaO₃(100), with [1-210] along [01-1], in 80.1 Å² and 212 atoms; the film is strained by +2.4% and −4.7% in the plane and +0.8% along its normal", "values": {"electron_barrier_eV": 2.22, "hole_barrier_eV": 3.61, "work_of_separation_J_per_m2": 1.55, "shortest_distance_across_A": 2.11, "interface_dipole_eV": 0.5}, "standard_errors": {}, "definitions": {"electron_barrier_eV": "The substrate's conduction edge less the Fermi level.", "hole_barrier_eV": "The Fermi level less the substrate's valence edge.", "work_of_separation_J_per_m2": "The energy to part the interface into two relaxed slabs, with the film still strained.", "shortest_distance_across_A": "The shortest distance between an atom of the substrate and one of the film.", "interface_dipole_eV": "How far joining raises the film's levels against the substrate's, from where a common vacuum level puts them."}, "search": ["the learned potential PET-MAD, with D3's dispersion, relaxed 32 placings, and has a work of separation of 1.61 J/m² for this one", "GdGaO₃ ends, before relaxing and in one cell of its face, in O₂, GdO at 0.8 Å, Ga₂O at 1.2 Å, Gd at 1.5 Å", "MoP ends, before relaxing and in one cell of its face, in Mo, P at 0.4 Å, Mo at 2.1 Å, P at 2.5 Å", "the potential has no spin, and was given Y in place of Gd"], "other_endings": [], "bonding": "shortest distance across 2.11 Å (Mo–O, the film's atom first); contacts within 1.17 times their covalent radii and 0.7 Å of both atoms' shortest: Mo–O 7.5 per nm² at 2.11–2.28 Å, Mo–Ga 1.2 per nm² at 2.71 Å, P–Gd 3.7 per nm² at 2.91–3.38 Å, Mo–Gd 1.2 per nm² at 3.41 Å", "structure": {"cell_A": [[5.285, 7.578, 0.0], [-5.285, 7.578, 0.0], [0.0, 0.0, 44.8]], "symbols": "O O Gd O Ga Ga O Gd O O O O Gd O Ga Ga O Gd O O O O Gd O Ga Ga O Gd O O O O Gd O Ga Ga O Gd O O O O Gd O Ga Ga O Gd O O O O Gd O Ga Ga O Gd O O O O Gd O Ga Ga O Gd O O O O Gd O Ga Ga O Gd O O O O Gd O Ga Ga O Gd O O O O Gd O Ga Ga O Gd O O O O Gd O Ga Ga O Gd O O O O Gd O Ga Ga O Gd O O O O Gd O Ga Ga O Gd O O O O Gd O Ga Ga O Gd O O P Mo P Mo P Mo P Mo P Mo P Mo P Mo P Mo P Mo P Mo P Mo P Mo P Mo P Mo P Mo P Mo P Mo P Mo P Mo P Mo P Mo P Mo P Mo P Mo P Mo P Mo P Mo P Mo P Mo P Mo P Mo P Mo P Mo P Mo P Mo P Mo", "substrate_atoms": 140, "positions_from_the_learned_potential_A": [[-1.74, 11.22, 6.85], [-1.73, 7.73, 6.85], [2.8, 5.69, 7.48], [0.56, 1.9, 7.46], [5.17, 7.71, 7.82], [-0.12, 3.66, 7.81], [-0.32, 13.26, 7.81], [-2.59, 9.48, 7.94], [1.57, 4.18, 8.78], [1.57, 7.18, 8.78], [-1.01, 10.97, 9.48], [-1.01, 7.97, 9.48], [0.15, 5.68, 10.1], [-3.21, 9.47, 10.25], [-2.65, 7.6, 10.45], [-2.65, 11.35, 10.45], [3.18, 5.68, 10.58], [-0.08, 9.47, 10.86], [1.07, 4.2, 11.59], [1.07, 7.16, 11.59], [-1.6, 10.98, 12.12], [-1.6, 7.97, 12.12], [2.55, 5.68, 12.88], [0.53, 1.89, 13.06], [0.0, 0.0, 13.23], [-0.0, 3.79, 13.23], [-0.53, 13.26, 13.39], [-2.55, 9.47, 13.58], [1.6, 4.18, 14.33], [1.6, 7.19, 14.33], [-1.05, 10.98, 14.89], [-1.05, 7.97, 14.89], [0.09, 5.68, 15.64], [-3.17, 9.47, 15.83], [-2.64, 7.58, 15.99], [2.64, 3.79, 15.99], [3.17, 5.68, 16.16], [-0.09, 9.47, 16.34], [1.05, 4.18, 17.1], [1.05, 7.19, 17.1], [-1.6, 10.98, 17.65], [-1.6, 7.97, 17.65], [2.55, 5.68, 18.41], [0.53, 1.89, 18.59], [0.0, 0.0, 18.76], [-0.0, 3.79, 18.76], [-0.53, 13.26, 18.92], [-2.55, 9.47, 19.1], [1.6, 4.18, 19.86], [1.6, 7.19, 19.86], [-1.06, 10.95, 20.45], [-1.03, 7.98, 20.44], [0.08, 5.68, 21.13], [-3.18, 9.52, 21.36], [-2.65, 7.59, 21.49], [2.6, 3.81, 21.47], [3.19, 5.67, 21.67], [-0.13, 9.51, 21.88], [1.06, 4.25, 22.59], [1.06, 7.12, 22.68], [-1.64, 11.0, 23.4], [-1.61, 8.1, 23.14], [2.7, 5.69, 23.88], [0.48, 2.03, 24.2], [5.22, 7.54, 24.84], [-0.02, 4.0, 24.14], [-0.39, 13.32, 24.2], [-2.7, 9.41, 24.66], [1.38, 4.38, 25.4], [2.51, 7.07, 25.63], [-1.74, 3.64, 6.85], [3.55, 7.73, 6.85], [-2.48, 5.69, 7.48], [0.56, 9.47, 7.46], [-0.12, 7.71, 7.82], [-0.12, 11.24, 7.81], [-0.32, 5.68, 7.81], [2.69, 9.48, 7.94], [1.57, 11.76, 8.78], [-3.72, 7.18, 8.78], [-1.01, 3.39, 9.48], [4.28, 7.97, 9.48], [0.15, 13.26, 10.1], [2.08, 9.47, 10.25], [2.63, 7.6, 10.45], [2.63, 11.35, 10.45], [-2.1, 5.68, 10.58], [-0.08, 1.89, 10.86], [1.07, 11.78, 11.59], [-4.22, 7.16, 11.59], [-1.6, 3.4, 12.12], [3.69, 7.97, 12.12], [-2.73, 5.68, 12.88], [0.53, 9.47, 13.06], [-0.0, 7.58, 13.23], [0.0, 11.37, 13.23], [-0.53, 5.68, 13.39], [2.73, 9.47, 13.58], [1.6, 11.76, 14.33], [-3.69, 7.19, 14.33], [-1.05, 3.4, 14.89], [4.24, 7.97, 14.89], [0.09, 13.26, 15.64], [2.12, 9.47, 15.83], [2.64, 7.58, 15.99], [2.64, 11.37, 15.99], [-2.12, 5.68, 16.16], [-0.09, 1.89, 16.34], [1.05, 11.76, 17.1], [-4.24, 7.19, 17.1], [-1.6, 3.4, 17.65], [3.69, 7.97, 17.65], [-2.73, 5.68, 18.41], [0.53, 9.47, 18.59], [-0.0, 7.58, 18.76], [0.0, 11.37, 18.76], [-0.53, 5.68, 18.92], [2.73, 9.47, 19.1], [1.6, 11.76, 19.86], [-3.69, 7.19, 19.86], [-1.03, 3.33, 20.46], [4.23, 7.97, 20.43], [0.09, 13.3, 21.16], [2.05, 9.45, 21.35], [2.64, 7.59, 21.52], [2.66, 11.34, 21.48], [-2.1, 5.66, 21.67], [-0.08, 1.76, 21.98], [0.97, 11.66, 22.52], [-4.21, 7.23, 22.51], [-1.61, 3.38, 23.23], [3.64, 7.99, 23.2], [-2.91, 5.67, 23.81], [0.43, 9.3, 24.3], [-0.13, 7.47, 24.14], [0.01, 11.46, 24.23], [-0.74, 5.75, 24.33], [2.66, 9.46, 24.58], [1.64, 11.58, 25.12], [-3.39, 7.28, 25.17], [2.35, 11.15, 37.95], [-0.92, 2.1, 37.43], [-0.58, 3.76, 35.78], [2.28, 11.17, 35.45], [-2.6, 5.2, 33.68], [-0.6, 3.76, 33.34], [-1.97, 2.86, 31.56], [-2.61, 5.21, 31.24], [0.41, 3.07, 29.46], [-1.96, 2.86, 29.12], [-1.62, 4.55, 27.19], [-2.4, 6.96, 27.08], [4.99, 7.36, 37.95], [-3.56, 5.89, 37.43], [-3.22, 7.55, 35.78], [4.93, 7.38, 35.45], [0.04, 1.42, 33.68], [-3.25, 7.55, 33.34], [-4.63, 6.65, 31.56], [0.02, 1.42, 31.24], [-2.27, 6.84, 29.45], [0.63, 14.21, 29.12], [-4.36, 8.42, 27.4], [0.42, 3.18, 27.13], [0.58, 8.62, 37.95], [2.61, 7.15, 37.43], [2.94, 8.81, 35.78], [0.52, 8.65, 35.45], [0.92, 10.26, 33.68], [2.92, 8.82, 33.34], [1.54, 7.91, 31.57], [0.91, 10.25, 31.25], [3.92, 8.08, 29.47], [1.51, 7.88, 29.14], [1.92, 9.51, 27.36], [1.24, 11.85, 27.16], [3.23, 4.83, 37.95], [-0.03, 10.94, 37.43], [0.3, 12.6, 35.78], [3.16, 4.86, 35.45], [3.56, 6.47, 33.68], [0.28, 12.61, 33.34], [-1.1, 11.7, 31.57], [3.55, 6.46, 31.25], [1.31, 11.87, 29.51], [-1.09, 11.7, 29.14], [-0.69, 13.23, 27.19], [3.83, 7.97, 27.08], [-1.18, 6.1, 37.95], [0.85, 4.63, 37.43], [1.18, 6.28, 35.78], [-1.24, 6.12, 35.45], [-0.84, 7.73, 33.68], [1.16, 6.29, 33.34], [-0.22, 5.39, 31.55], [-0.86, 7.73, 31.24], [2.16, 5.57, 29.46], [-0.26, 5.41, 29.1], [0.03, 7.04, 27.24], [-0.5, 9.39, 27.18], [1.47, 2.31, 37.95], [-1.8, 8.42, 37.43], [-1.46, 10.07, 35.78], [1.4, 2.33, 35.45], [1.8, 3.94, 33.68], [-1.48, 10.08, 33.34], [-2.87, 9.18, 31.58], [1.78, 3.95, 31.25], [-0.46, 9.35, 29.48], [-2.86, 9.2, 29.18], [-2.43, 10.8, 27.3], [2.1, 5.61, 27.08]], "relaxed_positions_A": [[-1.74, 11.22, 6.85], [-1.73, 7.73, 6.85], [2.8, 5.69, 7.48], [0.56, 1.9, 7.46], [5.17, 7.71, 7.82], [-0.12, 3.66, 7.81], [-0.32, 13.26, 7.81], [-2.59, 9.48, 7.94], [1.57, 4.18, 8.78], [1.57, 7.18, 8.78], [-1.01, 10.97, 9.48], [-1.01, 7.97, 9.48], [0.15, 5.68, 10.1], [-3.21, 9.47, 10.25], [-2.65, 7.6, 10.45], [-2.65, 11.35, 10.45], [3.18, 5.68, 10.58], [-0.08, 9.47, 10.86], [1.07, 4.2, 11.59], [1.07, 7.16, 11.59], [-1.6, 10.98, 12.12], [-1.6, 7.97, 12.12], [2.55, 5.68, 12.88], [0.53, 1.89, 13.06], [0.0, 0.0, 13.23], [0.0, 3.79, 13.23], [-0.53, 13.26, 13.39], [-2.55, 9.47, 13.58], [1.6, 4.18, 14.33], [1.6, 7.19, 14.33], [-1.05, 10.98, 14.89], [-1.05, 7.97, 14.89], [0.09, 5.68, 15.64], [-3.17, 9.47, 15.83], [-2.64, 7.58, 15.99], [2.64, 3.79, 15.99], [3.17, 5.68, 16.16], [-0.09, 9.47, 16.34], [1.05, 4.18, 17.1], [1.05, 7.19, 17.1], [-1.6, 10.98, 17.65], [-1.6, 7.97, 17.65], [2.55, 5.68, 18.41], [0.53, 1.89, 18.59], [0.0, 0.0, 18.76], [0.0, 3.79, 18.76], [-0.53, 13.26, 18.92], [-2.55, 9.47, 19.1], [1.6, 4.18, 19.86], [1.6, 7.19, 19.86], [-1.06, 10.97, 20.43], [-1.03, 7.97, 20.43], [0.08, 5.68, 21.17], [-3.14, 9.51, 21.38], [-2.64, 7.59, 21.5], [2.62, 3.8, 21.48], [3.16, 5.66, 21.65], [-0.1, 9.5, 21.89], [1.09, 4.19, 22.62], [1.08, 7.16, 22.69], [-1.59, 11.02, 23.37], [-1.61, 8.07, 23.16], [2.72, 5.69, 23.91], [0.42, 1.99, 24.25], [5.26, 7.49, 24.87], [-0.0, 3.97, 24.18], [-0.33, 13.28, 24.19], [-2.71, 9.47, 24.66], [1.41, 4.29, 25.42], [2.51, 7.11, 25.67], [-1.74, 3.64, 6.85], [3.55, 7.73, 6.85], [-2.48, 5.69, 7.48], [0.56, 9.47, 7.46], [-0.12, 7.71, 7.82], [-0.12, 11.24, 7.81], [-0.32, 5.68, 7.81], [2.69, 9.48, 7.94], [1.57, 11.76, 8.78], [-3.72, 7.18, 8.78], [-1.01, 3.39, 9.48], [4.28, 7.97, 9.48], [0.15, 13.26, 10.1], [2.08, 9.47, 10.25], [2.63, 7.6, 10.45], [2.63, 11.35, 10.45], [-2.1, 5.68, 10.58], [-0.08, 1.89, 10.86], [1.07, 11.78, 11.59], [-4.22, 7.16, 11.59], [-1.6, 3.4, 12.12], [3.69, 7.97, 12.12], [-2.73, 5.68, 12.88], [0.53, 9.47, 13.06], [0.0, 7.58, 13.23], [0.0, 11.37, 13.23], [-0.53, 5.68, 13.39], [2.73, 9.47, 13.58], [1.6, 11.76, 14.33], [-3.69, 7.19, 14.33], [-1.05, 3.4, 14.89], [4.24, 7.97, 14.89], [0.09, 13.26, 15.64], [2.12, 9.47, 15.83], [2.64, 7.58, 15.99], [2.64, 11.37, 15.99], [-2.12, 5.68, 16.16], [-0.09, 1.89, 16.34], [1.05, 11.76, 17.1], [-4.24, 7.19, 17.1], [-1.6, 3.4, 17.65], [3.69, 7.97, 17.65], [-2.73, 5.68, 18.41], [0.53, 9.47, 18.59], [0.0, 7.58, 18.76], [0.0, 11.37, 18.76], [-0.53, 5.68, 18.92], [2.73, 9.47, 19.1], [1.6, 11.76, 19.86], [-3.69, 7.19, 19.86], [-1.02, 3.36, 20.44], [4.24, 7.95, 20.42], [0.1, 13.3, 21.2], [2.11, 9.45, 21.37], [2.65, 7.58, 21.52], [2.66, 11.34, 21.48], [-2.13, 5.67, 21.63], [-0.08, 1.78, 21.98], [1.02, 11.64, 22.54], [-4.19, 7.26, 22.55], [-1.58, 3.39, 23.2], [3.66, 7.93, 23.18], [-2.86, 5.66, 23.82], [0.45, 9.35, 24.25], [-0.11, 7.5, 24.19], [0.06, 11.4, 24.29], [-0.65, 5.74, 24.29], [2.7, 9.43, 24.57], [1.73, 11.55, 25.16], [-3.34, 7.26, 25.25], [2.28, 11.23, 38.02], [-0.98, 2.18, 37.5], [-0.65, 3.83, 35.84], [2.22, 11.25, 35.51], [-2.67, 5.28, 33.75], [-0.67, 3.84, 33.41], [-2.01, 2.91, 31.6], [-2.66, 5.27, 31.3], [0.42, 3.09, 29.53], [-1.95, 2.88, 29.16], [-1.62, 4.57, 27.23], [-2.35, 7.01, 27.11], [4.92, 7.44, 38.02], [-3.62, 5.97, 37.5], [-3.29, 7.62, 35.84], [4.86, 7.46, 35.51], [-0.03, 1.49, 33.75], [-3.31, 7.63, 33.41], [-4.67, 6.7, 31.59], [-0.02, 1.47, 31.31], [-2.27, 6.86, 29.5], [0.62, 14.24, 29.15], [-4.35, 8.45, 27.43], [0.44, 3.2, 27.17], [0.52, 8.7, 38.02], [2.54, 7.23, 37.5], [2.88, 8.89, 35.84], [0.45, 8.72, 35.51], [0.85, 10.33, 33.75], [2.85, 8.89, 33.41], [1.5, 7.97, 31.61], [0.86, 10.32, 31.32], [3.91, 8.1, 29.51], [1.49, 7.9, 29.19], [1.94, 9.51, 27.38], [1.21, 11.83, 27.19], [3.16, 4.91, 38.02], [-0.1, 11.02, 37.5], [0.23, 12.68, 35.84], [3.1, 4.93, 35.51], [3.5, 6.55, 33.75], [0.21, 12.68, 33.41], [-1.13, 11.76, 31.62], [3.5, 6.52, 31.32], [1.32, 11.89, 29.53], [-1.09, 11.73, 29.18], [-0.69, 13.23, 27.18], [3.85, 7.99, 27.13], [-1.24, 6.17, 38.02], [0.78, 4.7, 37.5], [1.12, 6.36, 35.84], [-1.31, 6.2, 35.51], [-0.91, 7.81, 33.75], [1.09, 6.37, 33.41], [-0.26, 5.44, 31.6], [-0.91, 7.78, 31.31], [2.17, 5.6, 29.51], [-0.26, 5.43, 29.15], [0.07, 7.02, 27.19], [-0.48, 9.37, 27.23], [1.4, 2.38, 38.02], [-1.86, 8.49, 37.5], [-1.53, 10.15, 35.84], [1.34, 2.41, 35.51], [1.73, 4.02, 33.75], [-1.55, 10.16, 33.41], [-2.9, 9.23, 31.63], [1.74, 4.01, 31.31], [-0.46, 9.37, 29.54], [-2.89, 9.23, 29.22], [-2.41, 10.81, 27.35], [2.09, 5.63, 27.14]], "largest_force_eV_per_A": 0.054}, "notes_on_the_results": {"warnings": ["The crystals have begun to react or mix, and the values include that. These atoms have lost at least half of their shortest bonds to their own crystal, and are bonded to the other: 1 O of GdGaO₃ (from Ga to Mo)."]}, "run_times": ["structure search with the learned potential PET-MAD and D3 (212 atoms): 463 s on 16 vCPUs (AMD EPYC).", "r²SCAN+rVV10 potentials and edges of a bulk crystal in our DFT code (20 atoms): 6 s on 16 vCPUs (AMD EPYC).", "HSE06 band edges of a bulk crystal in our DFT code (20 atoms): 21 s on 60 vCPUs (AMD EPYC).", "r²SCAN+rVV10 relaxation of a slab in our DFT code, 2 runs (140 to 212 atoms): 308 to 2,892 s each on 16 vCPUs (AMD EPYC).", "r²SCAN+rVV10 single point of a slab in our DFT code (212 atoms): 737 s on 60 vCPUs (AMD EPYC).", "r²SCAN+rVV10 single point of a slab in our DFT code (140 atoms): 454 s on 16 vCPUs (AMD EPYC).", "r²SCAN+rVV10 relaxation of a slab in our DFT code (72 atoms): 82 s on 16 vCPUs (AMD EPYC).", "r²SCAN+rVV10 single point of a slab in our DFT code (72 atoms): 70 s on 16 vCPUs (AMD EPYC)."]}